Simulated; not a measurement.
{"formula": "Ni4Au2Ge7", "space_group": "C2/m", "property": "Bader charges", "method": {"name": "r²SCAN, with Bader's analysis of the density", "program": "our DFT code", "known_error": "In our tests on over 100 crystals, our DFT code's and VASP's mean charges of an element differed by 0.01 e in the median, and by about 0.3 e at most, in perchlorates, where our DFT code's match a calculation with all the electrons."}, "notes": ["Sites are numbered by element in the order of the structure's list, and are given only where an element's atoms differ by 0.05 e or more.", "A Bader charge is not an oxidation state: in a salt it's usually smaller, and in an alloy it also counts how the atoms share the space.", "Our own script averages the atoms' charges, and gives any maximum of the density on a bond between two like atoms of a non-metal or metalloid to those atoms.", "Electrons between the atoms, as in an electride, count as an atom's unless the density has a maximum there.", "The values leave out spin–orbit coupling."], "values": {"mean_charges_e": {"Ni": -0.22, "Au": -0.43, "Ge": 0.25}, "charges_of_unlike_sites_e": {"Ni1": -0.27, "Ni2": -0.18, "Ge1": 0.22, "Ge2": 0.2, "Ge3": 0.32, "Ge4": 0.25}, "mean_basin_volumes_Å3": {"Ni": 12.1, "Au": 21.7, "Ge": 15.9}}, "structure": {"cell": {"a": 13.455, "b": 3.88, "c": 8.333, "beta": 111.16}, "sites": [["Ni", "4i", 0.1582, 0, 0.5934], ["Ni", "4i", 0.4995, 0, 0.1635], ["Au", "4i", 0.3149, 0, 0.8962], ["Ge", "2a", 0, 0, 0], ["Ge", "4i", 0.0025, 0, 0.3379], ["Ge", "4i", 0.335, 0, 0.2226], ["Ge", "4i", 0.3359, 0, 0.5793]], "relaxed_in": "r²SCAN", "starting_structure": "a guess, made by putting other elements into another crystal's structure, and relaxing or resizing it with learned potentials"}, "ground_state": {"method": "r²SCAN", "program": "our DFT code", "energy_above_hull_meV_per_atom": 32, "magnetic_order": "none"}, "run_times": {"this_property": ["Our DFT code, r²SCAN single point with Bader charges (13 atoms, 441 k-points): 25 s on 16 vCPUs (AMD EPYC)."]}}